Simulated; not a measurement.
{"subject": "Diffusion of S along the (11-21)[1-100] symmetric tilt boundary of Ru (hcp)", "series": ["Solutes and the host's own atoms diffusing along the (11-21)[1-100] symmetric tilt boundary of Ru (hcp), in which the moving element changes", "Diffusion of S along grain boundaries of Ru (hcp), in which the boundary changes", "Diffusion of S along the (11-21)[1-100] symmetric tilt boundary of metals, in which the host changes"], "method": "Plane-wave PAW r²SCAN, at a cutoff of 450 eV, with no spin–orbit coupling, zero-point energy, tunnelling or entropy. The periodic cell has 160 sites and one defect, 9.4 Å from its images. Its size is fixed, as are the atoms at its second boundary, 12.9 Å away. The perfect crystal's cell has 96 sites, and meshes that are about as dense. A learned potential proposed the defect's forms and the hops between them, some of several atoms at once, within about 4.5 Å of the boundary. An optimiser of ours then relaxed on r²SCAN's forces the forms that might be lowest, and the forms and saddles of the lowest routes, aiming at 0.03 eV/Å, on 5 k-points and with a Gaussian smearing of 0.25 eV. Those runs had no spin. It passed by those of the host's hops that the potential, corrected by the case's DFT results, put about 0.3 eV or more under their route's top. Hops in which atoms pass from site to site in a ring round the cell were left out. Each relaxed hop was traced from end to end, in steps that move no atom by more than about 1 Å, so a short one may have no points but its ends and its top. No frequencies were calculated. Each energy is a single point on 29 k-points, with a search for lower electronic states, extrapolated from a smearing of 0.15 eV. There the program solves a few k-points and interpolates to the rest, and the search's trials take a coarser mesh. The other methods are such single points on r²SCAN's deciding structures, on 29 k-points, scaled to their own volume of Ru: PBEsol (360 eV, lengths × 0.9954) and RPBE (360 eV, lengths × 1.0116). Lengths, charges and moments are r²SCAN's. A route is a chain of hops that carries S on without end, at least partly along the named direction, and its migration barrier is its highest point over that defect's lowest form. A guest and its vacancy or extra atom travel together, within about half the cell's width, so routes on which they part are left out. Each activation energy counts from the lowest state in its own cell, so where the boundary binds the mover it can have a higher one than the crystal and still carry more. An activation energy adds the cost of forming that defect from the lowest state of S in the same cell, with the host's atoms taken from or given to the perfect crystal.", "known_errors": "In random cases without a gap, a second search, twice as hard and on another potential, changed the easiest direction's value by 0.03 eV on average (2% of the mean value), and by over 0.1 eV in 4 of 32, and the other direction's by 0.02 eV on average (1% of the mean value), and by over 0.1 eV in 3 of 32. In tests, mostly of metals' grain boundaries, a new search in a cell of about twice the area changed the easiest direction's value by 0.15 eV on average (8% of the mean value), and by over 0.1 eV in 7 of 12, and the other direction's by 0.13 eV on average (6% of the mean value), and by over 0.1 eV in 3 of 11. One ordered boundary or interface at 0 K isn't a real one, which is more disordered and has many routes.", "lab_check": "This sort missed its lab check, of activation energies in metals. Differences between guests in one metal were off by 0.41 eV, or 148% of their measured size. Differences between metals' self-diffusion were off by 0.50 eV, or 54% of their measured size. Most guests' measurements are of the triple product, which includes segregation, and were compared with the route's top over the guest in the perfect crystal. The median of three of our higher-energy boundaries stood for a polycrystal. Each was taken in its easiest direction, though a real polycrystal needs the harder ones too.", "clean_boundary": {"method": "r²SCAN", "crystal": "hcp", "disorientation_deg": 35.21, "energy_J_m2": 0.995, "excess_volume_A": 0.05, "work_of_separation_J_m2": 6.13, "roomiest_hole_radius_A": 1.89, "roomiest_hole_radius_in_the_bulk_A": 1.89, "repeat_in_coincidence_cells": 1, "found_by": "A search of 2,897 trials on interatomic potentials, ranked by the learned PET-MAD, varied the grains' slide, the boundary's number of atoms and its repeat, at the crystal's composition. r²SCAN relaxed the lowest candidates, and this is the lowest of those that ended soundly, or the simplest that ties with it."}, "in_the_perfect_crystal": [{"defect": "S on a site", "searched": {"PET-MAD": {"starts": 5, "forms": 1}, "r²SCAN": {"forms": 1}}, "forms": [{"form": "A", "S": {"neighbours_A": {"Ru": [2.36, 2.36, 2.52, 2.52, 2.56, 2.56, 2.81, 2.81, 2.95]}, "next_atom_beyond_those_A": 2.99, "Voronoi_volume_A3": 13.7, "from_the_nearest_Ru_site_A": 0.48, "Bader_charge_e": -0.56}, "over_the_lowest_form_eV": {"r²SCAN": 0.0}}], "lowest_form_over_the_lowest_state_of_S_here_eV": {"r²SCAN": 0.0, "PBEsol": 0.0, "RPBE": 0.0}}, {"defect": "S in place of Ru, with one Ru vacancy", "searched": {"PET-MAD": {"starts": 40, "forms": 14, "paths": 136}, "r²SCAN": {"forms": 2, "paths": 1, "further_tops_looked_at": 6}}, "forms": [{"form": "A", "S": {"neighbours_A": {"Ru": [2.31, 2.31, 2.31, 2.31]}, "next_atom_beyond_those_A": 3.04, "Voronoi_volume_A3": 16.5, "from_the_nearest_Ru_site_A": 1.32, "Bader_charge_e": -0.5}, "emptiest_Ru_site_before_it_was_emptied": {"neighbours_A": {"Ru": [2.64, 2.64, 2.64, 2.64, 2.64, 2.64, 2.7, 2.7, 2.7, 2.7, 2.7, 2.7]}, "next_atom_beyond_those_A": 3.78, "Voronoi_volume_A3": 13.5}, "nearest_atom_to_that_site_now_A": 1.32, "S_to_that_A": 1.32, "over_the_lowest_form_eV": {"r²SCAN": 0.0}}, {"form": "B", "S": {"neighbours_A": {"Ru": [2.24, 2.27, 2.27, 2.59, 2.89, 2.89, 2.9, 2.9]}, "next_atom_beyond_those_A": 3.5, "Voronoi_volume_A3": 16.3, "from_the_nearest_Ru_site_A": 1.36, "Bader_charge_e": -0.49}, "emptiest_Ru_site_before_it_was_emptied": {"neighbours_A": {"Ru": [2.64, 2.64, 2.64, 2.64, 2.64, 2.64, 2.7, 2.7, 2.7, 2.7, 2.7, 2.7]}, "next_atom_beyond_those_A": 3.78, "Voronoi_volume_A3": 13.5}, "nearest_atom_to_that_site_now_A": 1.36, "S_to_that_A": 1.36, "over_the_lowest_form_eV": {"r²SCAN": 0.03}}], "lowest_form_over_the_lowest_state_of_S_here_eV": {"r²SCAN": 1.75, "PBEsol": 2.05, "RPBE": 1.69}, "main_hops": [{"hop": 1, "between_forms": ["A", "B"], "atoms_that_move_A": [["Ru", 2.58], ["S", 1.38]], "S_at_the_top": {"neighbours_A": {"Ru": [2.24, 2.34, 2.37, 2.37, 2.38]}, "next_atom_beyond_those_A": 2.7, "Voronoi_volume_A3": 12.3, "Bader_charge_e": -0.58}, "top_over_its_two_ends_eV": {"r²SCAN": [1.63, 1.6]}, "top_over_the_lowest_form_eV": {"r²SCAN": 1.63}}], "lowest_route_in_any_direction": {"hops_in_a_repeat": 4, "repeat_A": 4.26, "highest_hop": 1, "migration_barrier_eV": {"r²SCAN": 1.63, "PBEsol": 1.6, "RPBE": 1.5}}}, {"defect": "S as an interstitial, or on a site beside an interstitial Ru atom", "searched": {"PET-MAD": {"starts": 57, "forms": 5, "paths": 52}, "r²SCAN": {"forms": 2, "paths": 1}}, "forms": [{"form": "A", "S": {"neighbours_A": {"Ru": [2.12, 2.12, 2.13, 2.13, 2.13, 2.13]}, "next_atom_beyond_those_A": 3.34, "Voronoi_volume_A3": 9.6, "from_the_nearest_Ru_site_A": 1.89, "Bader_charge_e": -0.52}, "over_the_lowest_form_eV": {"r²SCAN": 0.0}}, {"form": "B", "S": {"neighbours_A": {"Ru": [2.03, 2.06, 2.06, 2.07]}, "next_atom_beyond_those_A": 2.79, "Voronoi_volume_A3": 11.5, "from_the_nearest_Ru_site_A": 1.49, "Bader_charge_e": -0.34}, "over_the_lowest_form_eV": {"r²SCAN": 0.59}}], "lowest_form_over_the_lowest_state_of_S_here_eV": {"r²SCAN": 2.09, "PBEsol": 2.24, "RPBE": 1.91}, "main_hops": [{"hop": 1, "between_forms": ["A", "B"], "atoms_that_move_A": [["S", 1.62]], "S_at_the_top": {"neighbours_A": {"Ru": [2.02, 2.02, 2.03]}, "next_atom_beyond_those_A": 2.31, "Voronoi_volume_A3": 10.7, "Bader_charge_e": -0.44}, "top_over_its_two_ends_eV": {"r²SCAN": [0.9, 0.31]}, "top_over_the_lowest_form_eV": {"r²SCAN": 0.9}}], "lowest_route_in_any_direction": {"hops_in_a_repeat": 2, "repeat_A": 2.7, "highest_hop": 1, "migration_barrier_eV": {"r²SCAN": 0.9, "PBEsol": 0.99, "RPBE": 0.86}}}], "at_the_boundary": [{"defect": "S on a site", "searched": {"PET-MAD": {"starts": 23, "forms": 8}, "r²SCAN": {"forms": 3}}, "forms": [{"form": "A", "S": {"height_A": 1.6, "neighbours_A": {"Ru": [2.37, 2.4, 2.43, 2.5, 2.5, 2.62, 2.67, 2.67]}, "next_atom_beyond_those_A": 2.97, "Voronoi_volume_A3": 13.2, "from_the_nearest_Ru_site_A": 0.27, "Bader_charge_e": -0.58}, "over_the_lowest_form_eV": {"r²SCAN": 0.0}}], "lowest_form_over_the_lowest_state_of_S_here_eV": {"r²SCAN": 0.0, "PBEsol": 0.0, "RPBE": 0.0}}, {"defect": "S in place of Ru, with one Ru vacancy", "searched": {"PET-MAD": {"starts": 267, "forms": 261, "paths": 1074}, "r²SCAN": {"forms": 15, "paths": 11, "further_tops_looked_at": 29}}, "forms": [{"form": "A", "S": {"height_A": 0.2, "neighbours_A": {"Ru": [2.3, 2.34, 2.39, 2.4, 2.53, 2.54, 2.78]}, "next_atom_beyond_those_A": 3.07, "Voronoi_volume_A3": 14.4, "from_the_nearest_Ru_site_A": 0.75, "Bader_charge_e": -0.59}, "emptiest_Ru_site_before_it_was_emptied": {"height_A": 0.72, "neighbours_A": {"Ru": [2.52, 2.57, 2.61, 2.64, 2.65, 2.65, 2.66, 2.67, 2.7, 2.72, 2.99, 3.11]}, "next_atom_beyond_those_A": 3.41, "Voronoi_volume_A3": 13.7}, "nearest_atom_to_that_site_now_A": 2.29, "S_to_that_A": 2.29, "over_the_lowest_form_eV": {"r²SCAN": 0.0}}, {"form": "B", "S": {"height_A": 0.47, "neighbours_A": {"Ru": [2.35, 2.41, 2.42, 2.42, 2.43, 2.51, 2.71]}, "next_atom_beyond_those_A": 3.03, "Voronoi_volume_A3": 14.3, "from_the_nearest_Ru_site_A": 0.61, "Bader_charge_e": -0.61}, "emptiest_Ru_site_before_it_was_emptied": {"height_A": 1.34, "neighbours_A": {"Ru": [2.57, 2.58, 2.58, 2.63, 2.67, 2.67, 2.68, 2.69, 2.69, 2.7, 2.85, 3.11]}, "next_atom_beyond_those_A": 3.41, "Voronoi_volume_A3": 13.7}, "nearest_atom_to_that_site_now_A": 2.32, "S_to_that_A": 2.32, "over_the_lowest_form_eV": {"r²SCAN": 0.1}}, {"form": "C", "S": {"height_A": 0.62, "neighbours_A": {"Ru": [2.36, 2.42, 2.43, 2.46, 2.49]}, "next_atom_beyond_those_A": 2.86, "Voronoi_volume_A3": 15.6, "from_the_nearest_Ru_site_A": 0.75, "Bader_charge_e": -0.56}, "emptiest_Ru_site_before_it_was_emptied": {"height_A": 1.34, "neighbours_A": {"Ru": [2.57, 2.58, 2.58, 2.63, 2.67, 2.67, 2.68, 2.69, 2.69, 2.7, 2.85, 3.11]}, "next_atom_beyond_those_A": 3.41, "Voronoi_volume_A3": 13.7}, "nearest_atom_to_that_site_now_A": 1.93, "S_to_that_A": 1.93, "over_the_lowest_form_eV": {"r²SCAN": 0.19}}, {"form": "D", "S": {"height_A": 0.32, "neighbours_A": {"Ru": [2.23, 2.3, 2.31, 2.38]}, "next_atom_beyond_those_A": 2.87, "Voronoi_volume_A3": 16.0, "from_the_nearest_Ru_site_A": 1.14, "Bader_charge_e": -0.51}, "emptiest_Ru_site_before_it_was_emptied": {"height_A": 0.72, "neighbours_A": {"Ru": [2.52, 2.57, 2.61, 2.64, 2.65, 2.65, 2.66, 2.67, 2.7, 2.72, 2.99, 3.11]}, "next_atom_beyond_those_A": 3.41, "Voronoi_volume_A3": 13.7}, "nearest_atom_to_that_site_now_A": 1.52, "S_to_that_A": 1.52, "over_the_lowest_form_eV": {"r²SCAN": 0.21}}, {"form": "E", "S": {"height_A": 0.02, "neighbours_A": {"Ru": [2.33, 2.41, 2.42, 2.43, 2.47]}, "next_atom_beyond_those_A": 2.98, "Voronoi_volume_A3": 15.4, "from_the_nearest_Ru_site_A": 0.62, "Bader_charge_e": -0.55}, "emptiest_Ru_site_before_it_was_emptied": {"height_A": 0.72, "neighbours_A": {"Ru": [2.52, 2.57, 2.61, 2.64, 2.65, 2.65, 2.66, 2.67, 2.7, 2.72, 2.99, 3.11]}, "next_atom_beyond_those_A": 3.41, "Voronoi_volume_A3": 13.7}, "nearest_atom_to_that_site_now_A": 2.07, "S_to_that_A": 2.07, "over_the_lowest_form_eV": {"r²SCAN": 0.25}}, {"form": "F", "S": {"height_A": 0.91, "neighbours_A": {"Ru": [2.28, 2.29, 2.32, 2.4, 2.61, 2.79, 2.84]}, "next_atom_beyond_those_A": 3.03, "Voronoi_volume_A3": 14.4, "from_the_nearest_Ru_site_A": 0.66, "Bader_charge_e": -0.56}, "emptiest_Ru_site_before_it_was_emptied": {"height_A": 0.0, "neighbours_A": {"Ru": [2.58, 2.58, 2.61, 2.61, 2.65, 2.65, 2.71, 2.71, 2.78, 2.78, 2.85, 2.85]}, "next_atom_beyond_those_A": 3.63, "Voronoi_volume_A3": 13.7}, "nearest_atom_to_that_site_now_A": 2.26, "S_to_that_A": 2.26, "over_the_lowest_form_eV": {"r²SCAN": 0.25}}, {"form": "G", "S": {"height_A": 0.15, "neighbours_A": {"Ru": [2.28, 2.28, 2.42, 2.43, 2.45, 2.6, 2.72]}, "next_atom_beyond_those_A": 3.09, "Voronoi_volume_A3": 14.0, "from_the_nearest_Ru_site_A": 0.74, "Bader_charge_e": -0.6}, "emptiest_Ru_site_before_it_was_emptied": {"height_A": 1.34, "neighbours_A": {"Ru": [2.57, 2.58, 2.58, 2.63, 2.67, 2.67, 2.68, 2.69, 2.69, 2.7, 2.85, 3.11]}, "next_atom_beyond_those_A": 3.41, "Voronoi_volume_A3": 13.7}, "nearest_atom_to_that_site_now_A": 2.44, "S_to_that_A": 2.44, "over_the_lowest_form_eV": {"r²SCAN": 0.6}}, {"form": "H", "S": {"height_A": 0.6, "neighbours_A": {"Ru": [2.31, 2.33, 2.42, 2.45, 2.52, 2.62, 2.64]}, "next_atom_beyond_those_A": 3.23, "Voronoi_volume_A3": 14.9, "from_the_nearest_Ru_site_A": 0.77, "Bader_charge_e": -0.6}, "emptiest_Ru_site_before_it_was_emptied": {"height_A": 1.94, "neighbours_A": {"Ru": [2.58, 2.62, 2.65, 2.65, 2.66, 2.67, 2.68, 2.7, 2.72, 2.72, 2.74, 2.78]}, "next_atom_beyond_those_A": 3.63, "Voronoi_volume_A3": 13.6}, "nearest_atom_to_that_site_now_A": 2.04, "S_to_that_A": 2.04, "over_the_lowest_form_eV": {"r²SCAN": 0.65}}], "lowest_form_over_the_lowest_state_of_S_here_eV": {"r²SCAN": 1.23, "PBEsol": 1.48, "RPBE": 1.17}, "main_hops": [{"hop": 1, "between_forms": ["B", "F"], "atoms_that_move_A": [["S", 1.74]], "S_at_the_top": {"height_A": 0.68, "neighbours_A": {"Ru": [2.23, 2.23, 2.3, 2.39, 2.41]}, "next_atom_beyond_those_A": 3.1, "Voronoi_volume_A3": 15.6, "Bader_charge_e": -0.56}, "top_over_its_two_ends_eV": {"r²SCAN": [0.46, 0.31]}, "top_over_the_lowest_form_eV": {"r²SCAN": 0.57}}, {"hop": 2, "between_forms": ["B", "D"], "atoms_that_move_A": [["Ru", 2.37], ["S", 1.05]], "S_at_the_top": {"height_A": 0.23, "neighbours_A": {"Ru": [2.45, 2.46, 2.47, 2.48, 2.5, 2.52, 2.69, 2.7, 2.89, 2.97, 3.03]}, "next_atom_beyond_those_A": 3.47, "Voronoi_volume_A3": 13.2, "Bader_charge_e": -0.62}, "top_over_its_two_ends_eV": {"r²SCAN": [1.23, 1.12]}, "top_over_the_lowest_form_eV": {"r²SCAN": 1.33}}, {"hop": 3, "between_forms": ["one that isn't listed", "F"], "atoms_that_move_A": [["Ru", 2.64]], "Ru_at_the_top": {"height_A": 0.37, "neighbours_A": {"S": [2.37], "Ru": [2.42, 2.48, 2.49]}, "next_atom_beyond_those_A": 2.91, "Voronoi_volume_A3": 16.9, "Bader_charge_e": 0.15}, "top_over_the_lowest_form_eV": {"r²SCAN": 1.57}}, {"hop": 4, "between_forms": ["G", "C"], "atoms_that_move_A": [["Ru", 2.48]], "Ru_at_the_top": {"height_A": 0.08, "neighbours_A": {"S": [2.3], "Ru": [2.5, 2.54, 2.55, 2.76, 2.85]}, "next_atom_beyond_those_A": 3.05, "Voronoi_volume_A3": 16.7, "Bader_charge_e": 0.14}, "top_over_its_two_ends_eV": {"r²SCAN": [1.08, 1.49]}, "top_over_the_lowest_form_eV": {"r²SCAN": 1.68}}, {"hop": 5, "between_forms": ["E", "H"], "atoms_that_move_A": [["Ru", 2.55]], "Ru_at_the_top": {"height_A": 0.79, "neighbours_A": {"S": [2.31], "Ru": [2.49, 2.55, 2.56, 2.77, 2.96, 2.98]}, "next_atom_beyond_those_A": 3.08, "Voronoi_volume_A3": 17.0, "Bader_charge_e": 0.13}, "top_over_its_two_ends_eV": {"r²SCAN": [1.57, 1.17]}, "top_over_the_lowest_form_eV": {"r²SCAN": 1.83}}], "lowest_route_along_[1-100]": {"hops_in_a_repeat": 14, "repeat_A": {"[1-100]": 4.68, "[11-2-6]": 0.0}, "highest_hop": 4, "migration_barrier_eV": {"r²SCAN": 1.68, "PBEsol": 1.67, "RPBE": 1.55}}, "lowest_route_along_[11-2-6]": {"hops_in_a_repeat": 10, "repeat_A": {"[1-100]": 2.34, "[11-2-6]": 4.47}, "highest_hop": 5, "migration_barrier_eV": {"r²SCAN": 1.83, "PBEsol": 1.8, "RPBE": 1.68}}}, {"defect": "S as an interstitial, or on a site beside an interstitial Ru atom", "searched": {"PET-MAD": {"starts": 161, "forms": 42, "paths": 836}, "r²SCAN": {"forms": 14, "paths": 20, "further_tops_looked_at": 71}}, "forms": [{"form": "A", "S": {"height_A": 0.44, "neighbours_A": {"Ru": [2.06, 2.1, 2.11, 2.24, 2.28]}, "next_atom_beyond_those_A": 2.6, "Voronoi_volume_A3": 10.6, "from_the_nearest_Ru_site_A": 1.56, "Bader_charge_e": -0.53}, "over_the_lowest_form_eV": {"r²SCAN": 0.0}}, {"form": "B", "S": {"height_A": 0.09, "neighbours_A": {"Ru": [2.08, 2.11, 2.11, 2.17, 2.3, 2.33]}, "next_atom_beyond_those_A": 2.97, "Voronoi_volume_A3": 10.4, "from_the_nearest_Ru_site_A": 1.66, "Bader_charge_e": -0.52}, "over_the_lowest_form_eV": {"r²SCAN": 0.16}}, {"form": "C", "S": {"height_A": 2.11, "neighbours_A": {"Ru": [2.07, 2.11, 2.18, 2.18, 2.18]}, "next_atom_beyond_those_A": 2.55, "Voronoi_volume_A3": 10.7, "from_the_nearest_Ru_site_A": 1.27, "Bader_charge_e": -0.5}, "host_atoms_well_off_their_sites": 1, "over_the_lowest_form_eV": {"r²SCAN": 0.51}}, {"form": "D", "S": {"height_A": 1.62, "neighbours_A": {"Ru": [2.09, 2.11, 2.14, 2.17, 2.18, 2.24]}, "next_atom_beyond_those_A": 3.15, "Voronoi_volume_A3": 10.1, "from_the_nearest_Ru_site_A": 1.65, "Bader_charge_e": -0.54}, "over_the_lowest_form_eV": {"r²SCAN": 0.62}}, {"form": "E", "S": {"height_A": 2.68, "neighbours_A": {"Ru": [2.1, 2.1, 2.11, 2.19, 2.19, 2.33]}, "next_atom_beyond_those_A": 3.11, "Voronoi_volume_A3": 10.3, "from_the_nearest_Ru_site_A": 1.52, "Bader_charge_e": -0.51}, "over_the_lowest_form_eV": {"r²SCAN": 0.71}}], "lowest_form_over_the_lowest_state_of_S_here_eV": {"r²SCAN": 2.13, "PBEsol": 2.31, "RPBE": 1.92}, "main_hops": [{"hop": 1, "between_forms": ["B", "D"], "atoms_that_move_A": [["S", 2.88]], "S_at_the_top": {"height_A": 1.51, "neighbours_A": {"Ru": [2.08, 2.08, 2.13, 2.28, 2.44]}, "next_atom_beyond_those_A": 2.62, "Voronoi_volume_A3": 11.1, "Bader_charge_e": -0.51}, "top_over_its_two_ends_eV": {"r²SCAN": [0.6, 0.14]}, "top_over_the_lowest_form_eV": {"r²SCAN": 0.76}}, {"hop": 2, "between_forms": ["A", "one that isn't listed"], "atoms_that_move_A": [["S", 2.58], ["Ru", 0.87]], "S_at_the_top": {"height_A": 1.61, "neighbours_A": {"Ru": [2.04, 2.08, 2.13, 2.2, 2.32, 2.61]}, "next_atom_beyond_those_A": 3.01, "Voronoi_volume_A3": 11.0, "Bader_charge_e": -0.48}, "top_over_the_lowest_form_eV": {"r²SCAN": 1.03}}, {"hop": 3, "between_forms": ["one that isn't listed", "one that isn't listed"], "atoms_that_move_A": [["S", 1.73]], "S_at_the_top": {"height_A": 2.43, "neighbours_A": {"Ru": [2.05, 2.09, 2.11, 2.28, 2.5]}, "next_atom_beyond_those_A": 2.62, "Voronoi_volume_A3": 11.0, "Bader_charge_e": -0.5}, "top_over_the_lowest_form_eV": {"r²SCAN": 1.06}}, {"hop": 4, "between_forms": ["E", "C"], "atoms_that_move_A": [["S", 1.37]], "S_at_the_top": {"height_A": 2.37, "neighbours_A": {"Ru": [2.04, 2.07, 2.1]}, "next_atom_beyond_those_A": 2.42, "Voronoi_volume_A3": 10.7, "Bader_charge_e": -0.5}, "top_over_its_two_ends_eV": {"r²SCAN": [0.36, 0.56]}, "top_over_the_lowest_form_eV": {"r²SCAN": 1.07}}], "lowest_route_along_[1-100]": {"hops_in_a_repeat": 3, "repeat_A": {"[1-100]": 4.68, "[11-2-6]": 0.0}, "highest_hop": 1, "migration_barrier_eV": {"r²SCAN": 0.76, "PBEsol": 0.79, "RPBE": 0.71}}, "lowest_route_along_[11-2-6]": {"hops_in_a_repeat": 6, "repeat_A": {"[1-100]": 7.03, "[11-2-6]": 4.47}, "highest_hop": 4, "migration_barrier_eV": {"r²SCAN": 1.07, "PBEsol": 1.07, "RPBE": 0.99}}}], "result": {"in the perfect crystal": {"carried_in_r²SCAN_by": "S as an interstitial, or on a site beside an interstitial Ru atom", "activation_energy_eV": {"r²SCAN": 2.99, "PBEsol": 3.23, "RPBE": 2.76}}, "along [1-100]": {"carried_in_r²SCAN_by": "S as an interstitial, or on a site beside an interstitial Ru atom", "activation_energy_eV": {"r²SCAN": 2.89, "PBEsol": 3.1, "RPBE": 2.64}}, "along [11-2-6]": {"carried_in_r²SCAN_by": "S in place of Ru, with one Ru vacancy", "activation_energy_eV": {"r²SCAN": 3.05, "PBEsol": 3.28, "RPBE": 2.85}}, "segregation_energy_eV_negative_if_bound": {"r²SCAN": -1.4, "PBEsol": -1.41, "RPBE": -1.26}, "easiest_top_over_the_lowest_state_in_the_perfect_crystal_eV": {"r²SCAN": 1.49, "PBEsol": 1.69, "RPBE": 1.37}, "easiest_direction_less_the_perfect_crystal_eV": {"r²SCAN": -0.1, "PBEsol": -0.13, "RPBE": -0.13}, "agreement": "The methods agree on the sign. In r²SCAN, PBEsol and RPBE the activation energy is lower along the boundary. They span 0.03 eV, or 23% of the largest.", "with_the_segregation_energy_counted": {"about": "That difference plus the segregation energy is the change in the activation energy of the flux of S, while it's dilute and in equilibrium with the perfect crystal. A strongly bound one soon fills its sites, and then gains less.", "easiest_direction_less_the_perfect_crystal_eV": {"r²SCAN": -1.5, "PBEsol": -1.54, "RPBE": -1.39}, "agreement": "The methods agree on the sign. In r²SCAN, PBEsol and RPBE that flux has a lower activation energy along the boundary. They span 0.15 eV, or 10% of the largest."}, "log10_rates": {"about": "The common logarithm of (kT/h) exp(−E/kT), per second, with that activation energy as E. The prefactor is assumed, and entropies and correlation are left out, so it may be off by a few powers of ten.", "at_100_C": {"easiest direction": {"r²SCAN": -26.1, "PBEsol": -29.0, "RPBE": -22.8, "spread": 6.2}, "perfect crystal": {"r²SCAN": -27.5, "PBEsol": -30.7, "RPBE": -24.4, "spread": 6.3}}, "at_400_C": {"easiest direction": {"r²SCAN": -8.5, "PBEsol": -10.1, "RPBE": -6.6, "spread": 3.5}, "perfect crystal": {"r²SCAN": -9.2, "PBEsol": -11.0, "RPBE": -7.5, "spread": 3.5}}}}, "structures": {"of": "S as an interstitial, or on a site beside an interstitial Ru atom, at the boundary, relaxed in r²SCAN", "cell_A": [[9.3673, 0.0, 0.0], [-4.6836, 8.9433, 0.0], [0.0, 0.0, 25.8807]], "boundary_at_z_A": 12.94, "symbols": "Ru Ru Ru Ru Ru Ru Ru Ru Ru Ru Ru Ru Ru Ru Ru Ru Ru Ru Ru Ru Ru Ru Ru Ru Ru Ru Ru Ru Ru Ru Ru Ru Ru Ru Ru Ru Ru Ru Ru Ru Ru Ru Ru Ru Ru Ru Ru Ru Ru Ru Ru Ru Ru Ru Ru Ru Ru Ru Ru Ru Ru Ru Ru Ru Ru Ru Ru Ru Ru Ru Ru Ru Ru Ru Ru Ru Ru Ru Ru Ru Ru Ru Ru Ru Ru Ru Ru Ru Ru Ru Ru Ru Ru Ru Ru Ru Ru Ru Ru Ru Ru Ru Ru Ru Ru Ru Ru Ru Ru Ru Ru Ru Ru Ru Ru Ru Ru Ru Ru Ru Ru Ru Ru Ru Ru Ru Ru Ru Ru Ru Ru Ru Ru Ru Ru Ru Ru Ru Ru Ru Ru Ru Ru Ru Ru Ru Ru Ru Ru Ru Ru Ru Ru Ru Ru Ru Ru Ru Ru Ru S", "lowest_form_A": [[2.34, 2.52, 0.0], [1.03, 0.38, 0.72], [0.16, 2.82, 1.34], [3.35, 0.81, 1.94], [1.33, 0.81, 23.94], [-0.16, 2.82, 24.54], [3.65, 0.38, 25.16], [0.0, 6.99, 0.0], [-1.31, 4.85, 0.72], [-2.18, 7.29, 1.34], [1.01, 5.28, 1.94], [-1.01, 5.28, 23.94], [-2.5, 7.29, 24.54], [1.31, 4.85, 25.16], [7.02, 2.52, 0.0], [5.72, 0.38, 0.72], [4.84, 2.82, 1.34], [8.03, 0.81, 1.94], [6.02, 0.81, 23.94], [4.53, 2.82, 24.54], [8.33, 0.38, 25.16], [4.68, 6.99, 0.0], [3.38, 4.85, 0.72], [2.5, 7.29, 1.34], [5.69, 5.28, 1.94], [3.68, 5.28, 23.94], [2.18, 7.29, 24.54], [5.99, 4.85, 25.16], [2.5, 3.23, 2.6], [0.98, 1.21, 3.23], [0.19, 3.66, 3.87], [3.31, 1.63, 4.52], [2.53, 4.08, 5.17], [0.98, 2.05, 5.81], [2.53, 0.02, 6.44], [3.32, 2.46, 7.08], [0.19, 0.43, 7.71], [0.97, 2.87, 8.37], [2.55, 0.84, 9.02], [-1.36, 3.3, 9.62], [0.17, 1.26, 10.3], [1.0, 3.68, 10.93], [2.51, 1.67, 11.58], [-1.23, 4.2, 12.04], [0.17, 1.97, 12.85], [1.35, 4.09, 13.66], [2.18, 1.63, 14.32], [-0.91, 3.61, 15.0], [-0.12, 1.18, 15.59], [1.36, 3.24, 16.23], [2.16, 0.78, 16.86], [-0.97, 2.83, 17.5], [-0.18, 0.39, 18.17], [1.37, 2.42, 18.8], [2.15, -0.02, 19.44], [-0.98, 2.02, 20.08], [2.15, 4.05, 20.72], [1.37, 1.61, 21.36], [-0.19, 3.64, 22.01], [3.71, 1.2, 22.64], [2.18, 3.22, 23.28], [0.16, 7.7, 2.6], [-1.37, 5.68, 3.23], [-2.15, 8.13, 3.87], [0.97, 6.1, 4.52], [0.19, 8.55, 5.17], [-1.36, 6.52, 5.81], [0.19, 4.49, 6.44], [0.98, 6.93, 7.08], [-2.15, 4.9, 7.7], [-1.36, 7.35, 8.36], [0.2, 5.32, 9.01], [-3.71, 7.79, 9.65], [-2.17, 5.77, 10.26], [-1.31, 8.17, 10.95], [0.18, 6.2, 11.57], [-3.64, 8.59, 12.18], [-2.22, 6.51, 12.82], [-1.02, 8.58, 13.69], [-0.22, 6.04, 14.26], [-3.32, 8.11, 14.89], [-2.53, 5.68, 15.52], [-1.0, 7.69, 16.2], [-0.2, 5.28, 16.87], [-3.32, 7.29, 17.49], [-2.54, 4.87, 18.14], [-0.99, 6.89, 18.8], [-0.19, 4.45, 19.43], [-3.32, 6.49, 20.06], [-0.19, 8.52, 20.72], [-0.97, 6.08, 21.36], [-2.53, 8.12, 22.01], [1.36, 5.66, 22.65], [-0.16, 7.7, 23.28], [7.18, 3.23, 2.6], [5.66, 1.21, 3.24], [4.87, 3.66, 3.87], [8.0, 1.63, 4.52], [7.22, 4.08, 5.16], [5.66, 2.05, 5.8], [7.22, 0.02, 6.44], [8.01, 2.45, 7.07], [4.88, 0.43, 7.73], [5.66, 2.86, 8.35], [7.23, 0.84, 9.01], [3.34, 3.28, 9.65], [4.87, 1.27, 10.3], [5.68, 3.71, 10.89], [7.22, 1.62, 11.57], [3.34, 4.09, 12.15], [4.68, 1.99, 12.94], [5.56, 4.47, 13.38], [6.85, 1.27, 14.51], [3.68, 3.63, 14.92], [4.52, 1.2, 15.61], [6.04, 3.24, 16.23], [6.8, 0.78, 16.94], [3.72, 2.83, 17.5], [4.49, 0.38, 18.16], [6.05, 2.43, 18.79], [6.83, -0.02, 19.46], [3.71, 2.02, 20.07], [6.83, 4.05, 20.71], [6.05, 1.62, 21.36], [4.49, 3.64, 22.0], [8.39, 1.2, 22.64], [6.87, 3.22, 23.28], [4.84, 7.7, 2.6], [3.32, 5.68, 3.24], [2.53, 8.13, 3.87], [5.66, 6.11, 4.52], [4.87, 8.55, 5.17], [3.32, 6.52, 5.81], [4.87, 4.49, 6.44], [5.66, 6.93, 7.08], [2.54, 4.89, 7.72], [3.32, 7.34, 8.37], [4.88, 5.32, 9.01], [0.99, 7.77, 9.67], [2.52, 5.74, 10.28], [3.36, 8.15, 10.96], [4.83, 6.13, 11.58], [1.05, 8.58, 12.24], [2.37, 6.42, 12.9], [3.68, 8.52, 13.61], [4.4, 6.26, 14.42], [1.26, 7.97, 14.95], [2.18, 5.68, 15.61], [3.67, 7.76, 16.3], [4.48, 5.27, 16.86], [1.35, 7.28, 17.53], [2.15, 4.86, 18.16], [3.7, 6.9, 18.81], [4.49, 4.46, 19.43], [1.36, 6.49, 20.08], [4.5, 8.52, 20.72], [3.71, 6.08, 21.36], [2.15, 8.12, 22.01], [6.05, 5.66, 22.64], [4.53, 7.69, 23.29], [7.05, 2.98, 13.38]], "top_of_the_easiest_route_A": [[2.34, 2.52, 0.0], [1.03, 0.38, 0.72], [0.16, 2.82, 1.34], [3.35, 0.81, 1.94], [1.33, 0.81, 23.94], [-0.16, 2.82, 24.54], [3.65, 0.38, 25.16], [0.0, 6.99, 0.0], [-1.31, 4.85, 0.72], [-2.18, 7.29, 1.34], [1.01, 5.28, 1.94], [-1.01, 5.28, 23.94], [-2.5, 7.29, 24.54], [1.31, 4.85, 25.16], [7.02, 2.52, 0.0], [5.72, 0.38, 0.72], [4.84, 2.82, 1.34], [8.03, 0.81, 1.94], [6.02, 0.81, 23.94], [4.53, 2.82, 24.54], [8.33, 0.38, 25.16], [4.68, 6.99, 0.0], [3.38, 4.85, 0.72], [2.5, 7.29, 1.34], [5.69, 5.28, 1.94], [3.68, 5.28, 23.94], [2.18, 7.29, 24.54], [5.99, 4.85, 25.16], [2.51, 3.25, 2.6], [0.98, 1.23, 3.23], [0.2, 3.69, 3.87], [3.32, 1.67, 4.52], [2.55, 4.13, 5.16], [0.99, 2.12, 5.82], [2.54, 0.08, 6.43], [3.34, 2.53, 7.08], [0.24, 0.49, 7.67], [0.99, 2.96, 8.35], [2.53, 0.96, 8.96], [-1.33, 3.38, 9.64], [0.08, 1.09, 10.13], [1.21, 4.6, 11.22], [2.55, 1.79, 11.55], [-1.25, 4.18, 12.31], [1.34, 3.94, 13.73], [2.15, 1.48, 14.28], [-1.04, 3.55, 15.0], [-0.22, 1.09, 15.66], [1.33, 3.14, 16.25], [2.12, 0.7, 16.86], [-1.01, 2.75, 17.54], [-0.22, 0.31, 18.18], [1.34, 2.35, 18.81], [2.13, -0.08, 19.43], [-0.99, 1.97, 20.08], [2.14, 4.0, 20.72], [1.36, 1.57, 21.36], [-0.2, 3.62, 22.01], [3.7, 1.17, 22.64], [2.18, 3.21, 23.28], [0.16, 7.72, 2.6], [-1.36, 5.7, 3.24], [-2.14, 8.16, 3.87], [0.98, 6.14, 4.52], [0.2, 8.59, 5.17], [-1.35, 6.56, 5.81], [0.21, 4.56, 6.46], [1.0, 7.0, 7.08], [-2.12, 4.96, 7.74], [-1.35, 7.42, 8.38], [0.21, 5.44, 8.99], [-3.63, 7.78, 9.61], [-2.13, 5.78, 10.33], [-1.42, 8.39, 10.88], [-0.17, 6.55, 11.82], [-3.55, 8.64, 12.32], [-2.48, 6.34, 13.05], [-1.03, 8.38, 13.63], [-0.19, 5.97, 14.32], [-3.38, 8.02, 14.93], [-2.57, 5.59, 15.59], [-1.01, 7.61, 16.21], [-0.22, 5.18, 16.9], [-3.35, 7.22, 17.52], [-2.56, 4.79, 18.16], [-1.0, 6.83, 18.8], [-0.21, 4.4, 19.44], [-3.34, 6.44, 20.07], [-0.2, 8.48, 20.71], [-0.98, 6.05, 21.36], [-2.54, 8.08, 22.01], [1.36, 5.64, 22.64], [-0.16, 7.68, 23.28], [7.19, 3.25, 2.6], [5.66, 1.23, 3.24], [4.88, 3.69, 3.87], [8.01, 1.67, 4.51], [7.23, 4.12, 5.17], [5.67, 2.1, 5.81], [7.21, 0.09, 6.41], [8.02, 2.51, 7.09], [4.88, 0.48, 7.74], [5.68, 2.94, 8.4], [7.18, 0.9, 9.02], [3.35, 3.4, 9.67], [4.88, 1.34, 10.32], [5.7, 3.78, 10.98], [7.17, 1.78, 11.54], [3.58, 4.2, 12.35], [4.54, 1.91, 13.05], [5.98, 3.95, 13.69], [6.8, 1.48, 14.32], [3.64, 3.53, 14.94], [4.46, 1.11, 15.58], [6.01, 3.15, 16.23], [6.8, 0.7, 16.87], [3.68, 2.74, 17.52], [4.47, 0.31, 18.16], [6.02, 2.35, 18.8], [6.82, -0.08, 19.44], [3.69, 1.96, 20.07], [6.82, 4.01, 20.72], [6.04, 1.57, 21.36], [4.49, 3.61, 22.01], [8.38, 1.17, 22.65], [6.87, 3.21, 23.28], [4.85, 7.72, 2.59], [3.32, 5.7, 3.23], [2.54, 8.16, 3.87], [5.67, 6.14, 4.51], [4.89, 8.6, 5.15], [3.34, 6.58, 5.8], [4.9, 4.54, 6.44], [5.69, 6.98, 7.06], [2.56, 4.97, 7.72], [3.36, 7.46, 8.28], [4.93, 5.37, 8.99], [0.99, 7.83, 9.72], [2.77, 5.96, 10.16], [3.35, 8.2, 11.04], [4.91, 6.25, 11.56], [1.23, 8.71, 12.37], [2.16, 6.32, 12.98], [3.59, 8.38, 13.68], [4.46, 5.96, 14.29], [1.3, 8.01, 14.94], [2.12, 5.58, 15.57], [3.67, 7.6, 16.23], [4.46, 5.18, 16.86], [1.34, 7.22, 17.52], [2.13, 4.78, 18.16], [3.68, 6.82, 18.8], [4.47, 4.4, 19.44], [1.35, 6.44, 20.07], [4.48, 8.48, 20.72], [3.7, 6.04, 21.36], [2.14, 8.08, 22.01], [6.04, 5.64, 22.64], [4.53, 7.68, 23.28], [-0.28, 1.83, 13.25], [0.46, 2.67, 11.43]]}, "run_times": ["search for forms and paths on the learned potential PET-MAD, 39 runs (95 to 161 atoms): 1 to 1,866 s each on 8 vCPUs (AMD EPYC, AMD EPYC 9755, Intel Xeon).", "search for forms and paths on the learned potential PET-MAD, 3 runs (159 to 161 atoms): 87 to 9,604 s each on 16 vCPUs (AMD EPYC, AMD EPYC 9755).", "force constants on the learned potential PET-MAD, from which DFT's optimiser starts, 25 runs (159 to 161 atoms): 45 to 246 s each on 8 vCPUs (AMD EPYC, AMD EPYC 9755, Intel Xeon).", "r²SCAN relaxations of forms, paths and saddles in the DFT code, 39 runs (159 to 161 atoms): 13 to 347 s each on one H100.", "r²SCAN single point, with a search for lower electronic states, in the DFT code, 24 runs (159 to 161 atoms): 58 to 72 s each on one H100.", "PBEsol stresses of the perfect crystal, for its lattice, in the DFT code (2 atoms): 13 s on 16 vCPUs (AMD EPYC).", "PBEsol single point, with a search for lower electronic states, in the DFT code, 8 runs (159 to 161 atoms): 27 to 39 s each on one H100.", "RPBE stresses of the perfect crystal, for its lattice, in the DFT code (2 atoms): 13 s on 16 vCPUs (AMD EPYC).", "RPBE single point, with a search for lower electronic states, in the DFT code, 9 runs (159 to 161 atoms): 28 to 33 s each on one H100.", "PBEsol single point, with a search for lower electronic states, in the DFT code (160 atoms): 29 s on one H200.", "r²SCAN relaxations of forms, paths and saddles in the DFT code, 9 runs (95 to 97 atoms): 192 to 871 s each on 8 vCPUs (AMD EPYC, AMD EPYC 9755, Intel Xeon 6975P-C).", "r²SCAN single point, with a search for lower electronic states, in the DFT code, 8 runs (95 to 97 atoms): 652 to 1,571 s each on 8 vCPUs (AMD EPYC, AMD EPYC 9755).", "PBEsol single point, with a search for lower electronic states, in the DFT code, 7 runs (95 to 97 atoms): 238 to 541 s each on 8 vCPUs (AMD EPYC, AMD EPYC 9755, Intel Xeon 6975P-C).", "RPBE single point, with a search for lower electronic states, in the DFT code, 7 runs (95 to 97 atoms): 251 to 551 s each on 8 vCPUs (AMD EPYC, AMD EPYC 9755, Intel Xeon)."]}